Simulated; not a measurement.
{"formula": "Sc4Pd15Sn", "space_group": "P4/mmm", "property": "orbital make-up of the electronic states", "method": {"name": "r²SCAN, with Löwdin's projections of the states", "program": "our DFT code", "known_error": "In our tests on 61 crystals, our DFT code and VASP agreed within 0.05 eV on a centre and 1 point on a share nine times in ten, but another choice of orbitals often changes a share by 10 to 60% of itself, and typically moves a centre by 0.1 eV, or by 0.3 for an early metal's d and 0.7 for a metal's p."}, "notes": ["Our DFT code projects the states on free atoms' orbitals, made orthogonal by Löwdin's method, and our own script averages over energy, so counts and shares are approximate.", "A shell's centre is the mean energy of the middle 80% of its filled states, over all its element's atoms, and its marks are the means around their 10% and 90% points. Its count includes its share of the bonds, so a formally empty shell has one too.", "Energies are from the Fermi level, and states are counted down to −12 eV, or −17 for Sc 3d, Sn 5s and Sn 5p. A shell may have gaps between its marks, so its centre is a mean and needn't be a level. Weight in a distant band can pull a mark far out, and the centre too.", "Densities of states are of both spins, and are converged to about 5%, except beside narrow peaks and in dips. Those at the Fermi level are averaged over about 0.1 eV, so beside a steep edge they take in its tail.", "The rest of the states lies in shells that aren't named, such as most elements' outer s, or in no orbital, as between the atoms. Most metals' empty p shells aren't projected on, so their neighbours' counts and shares take in part of that weight.", "The d shell of Sc is wide enough to take in part of the neighbours' states, so its weight in the filled states and at the Fermi level can be too high.", "These states are calculated without spin–orbit coupling, which would split Sn 5p."], "structure": {"cell": {"a": 3.984, "c": 19.859}, "sites": [["Sc", "2g", 0, 0, 0.2012], ["Sc", "2g", 0, 0, 0.4005], ["Pd", "1c", 0.5, 0.5, 0], ["Pd", "2e", 0, 0.5, 0.5], ["Pd", "2h", 0.5, 0.5, 0.2002], ["Pd", "2h", 0.5, 0.5, 0.4], ["Pd", "4i", 0, 0.5, 0.1007], ["Pd", "4i", 0, 0.5, 0.3005], ["Sn", "1a", 0, 0, 0]], "relaxed_in": "r²SCAN", "starting_structure": "a guess, made by putting other elements into another crystal's structure, and relaxing or resizing it with learned potentials"}, "values": {"filled_shells": {"Sc 3d": {"electrons_per_atom": 1.7, "centre_eV": -2.56, "lower_mark_eV": -4.5, "upper_mark_eV": -0.4}, "Pd 4d": {"electrons_per_atom": 9.3, "centre_eV": -2.72, "lower_mark_eV": -4.4, "upper_mark_eV": -0.9}, "Sn 5s": {"electrons_per_atom": 1.4, "centre_eV": -7.5, "lower_mark_eV": -9.6, "upper_mark_eV": -0.9}, "Sn 5p": {"electrons_per_atom": 2.4, "centre_eV": -4.32, "lower_mark_eV": -5.8, "upper_mark_eV": -1.3}}, "states_at_the_fermi_level_per_eV_per_atom": 0.48, "mean_states_per_eV_per_atom_in_ranges_from_the_fermi_level": {"−1.5 to 0 eV": 1.06, "−0.3 to 0 eV": 0.81, "0 to 0.3 eV": 0.32, "0 to 1.5 eV": 0.23}, "shares_at_the_fermi_level_percent": {"Pd 4d": 63, "Sc 3d": 13, "Sn 5p": 2, "the rest": 22}, "states_at_the_fermi_level_per_eV_per_atom_of_its_element": {"Sc 3d": 0.31, "Pd 4d": 0.4, "Sn 5s": 0.023, "Sn 5p": 0.23}}, "ground_state": {"method": "r²SCAN", "program": "our DFT code", "energy_above_hull_meV_per_atom": 0, "magnetic_order": "none"}, "notes_on_the_results": {"notes": ["Within 1.5 eV of the Fermi level the density of states, per eV and atom and averaged over about 0.1 eV, is highest (1.85) at the lower end of that range. Within 1.5 eV of the Fermi level it is lowest (0.14) at +0.70 eV."]}, "run_times": {"this_property": ["Our DFT code, r²SCAN single point with density of states (20 atoms, 243 k-points, 1,156-point k-mesh for the density of states): 2.3 min on 16 vCPUs (Intel Xeon)."]}}